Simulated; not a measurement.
{"series": "Vacancies, alone or with a guest, diffusing along the coincidence interface of Si-terminated CoSi2(111) with N-terminated WC-type TaN(0001)", "what_changes": "the moving element", "about": "These values are gathered from the members' own records, and the series may have further members that aren't given here. A pair of members is compared in the methods that have both. The methods disagree on it if two put it in opposite orders, each by more than any stated margin, and it's otherwise too close to tell if one is within that margin. Signs are counted likewise. A percentage is null where the mean size is within the margin. Agreement between methods doesn't show that they're right.", "quantities": [{"quantity": "migration barrier in the easiest direction, in eV", "methods_and_checks": ["r²SCAN forms and saddles in the DFT code, from a learned potential's search, with the other methods as single points on those structures, scaled to their own lattices. They're at 0 K, with one defect in a small periodic cell. Each migration barrier counts from the lowest state in its own cell, so an interface that binds the mover can have a higher one than the crystal and still carry more. A migration barrier leaves out the cost of forming the defect. Antisites weren't sought beside a guest, while one of the host's own defects stands for any small group that was found with that atom less or more. Guests weren't tried inside the liner or cap. This sort missed its lab check, of activation energies along wires' interfaces. Differences between liners or caps were off by 0.39 eV, or 128% of their measured size. Real liners and caps are often amorphous, and ours are crystals. "], "members": [{"member": "the Si vacancy", "note": "At the interface its lowest form is Co on Si and an empty site of Co, which in r²SCAN is 0.11 eV under the lowest listed one with no antisite. For the Si vacancy, at the interface: in this narrow cell it can travel through its periodic image, by a closed row of displaced atoms or by leaving a part of itself behind, which is no lone defect's route. Such forms, and the hops whose proposed paths do so, were set aside. ", "r²SCAN": 2.02, "PBEsol": 2.08, "RPBE": 1.78}, {"member": "S in place of Co, with one Co vacancy", "note": "For S in place of Co, with one Co vacancy, at the interface: the final single point at its highest point along [-101] is magnetic, which lowers it by 0.10 eV in r²SCAN, and it wasn't relaxed in that state.", "r²SCAN": 2.92, "PBEsol": 2.75, "RPBE": 2.65}, {"member": "S in place of Si, with one Si vacancy", "note": "At the interface a lone Si vacancy's lowest form has antisites in r²SCAN. Those weren't sought systematically beside the guest, so the pair may be only metastable, and its values don't compare with that vacancy's.", "r²SCAN": 2.64, "PBEsol": 2.48, "RPBE": 2.27}, {"member": "the Co vacancy", "r²SCAN": 1.59, "PBEsol": 1.58, "RPBE": 1.42}], "agreement": {"margin": 0.05, "all methods": {"on_each_member's_sign": {"agree": 4, "disagree": 0}, "on_each_pair's_order": {"agree": 6, "disagree": 0}}, "PBEsol against r²SCAN": {"on_each_member's_sign": {"agree": 4, "disagree": 0}, "on_each_pair's_order": {"agree": 6, "disagree": 0}, "mean_difference": -0.07, "mean_absolute_difference_as_percent_of_the_mean_size": 4.4, "mean_absolute_difference_in_changes_between_members_as_percent_of_their_mean_size": 18.2}, "RPBE against r²SCAN": {"on_each_member's_sign": {"agree": 4, "disagree": 0}, "on_each_pair's_order": {"agree": 6, "disagree": 0}, "mean_difference": -0.263, "mean_absolute_difference_as_percent_of_the_mean_size": 11.5, "mean_absolute_difference_in_changes_between_members_as_percent_of_their_mean_size": 13.7}}}, {"quantity": "segregation energy of the lowest state, in eV (negative where it's bound)", "methods_and_checks": [{"for": ["the Si vacancy", "S in place of Co, with one Co vacancy"], "about": "r²SCAN forms and saddles in the DFT code, from a learned potential's search, with the other methods as single points on those structures, scaled to their own lattices. They're at 0 K, with one defect in a small periodic cell. Each migration barrier counts from the lowest state in its own cell, so an interface that binds the mover can have a higher one than the crystal and still carry more. A migration barrier leaves out the cost of forming the defect. Antisites weren't sought beside a guest, while one of the host's own defects stands for any small group that was found with that atom less or more. Guests weren't tried inside the liner or cap. This sort missed its lab check, of activation energies along wires' interfaces. Differences between liners or caps were off by 0.39 eV, or 128% of their measured size. Real liners and caps are often amorphous, and ours are crystals. The perfect crystal's energy, from which a segregation energy counts, is corrected to a cell of 324 sites, by r²SCAN's change there, in every method. "}, {"for": ["S in place of Si, with one Si vacancy", "the Co vacancy"], "about": "r²SCAN forms and saddles in the DFT code, from a learned potential's search, with the other methods as single points on those structures, scaled to their own lattices. They're at 0 K, with one defect in a small periodic cell. Each migration barrier counts from the lowest state in its own cell, so an interface that binds the mover can have a higher one than the crystal and still carry more. A migration barrier leaves out the cost of forming the defect. Antisites weren't sought beside a guest, while one of the host's own defects stands for any small group that was found with that atom less or more. Guests weren't tried inside the liner or cap. This sort missed its lab check, of activation energies along wires' interfaces. Differences between liners or caps were off by 0.39 eV, or 128% of their measured size. Real liners and caps are often amorphous, and ours are crystals. "}], "members": [{"member": "the Si vacancy", "note": "At the interface its lowest form is Co on Si and an empty site of Co, which in r²SCAN is 0.11 eV under the lowest listed one with no antisite. For the Si vacancy, at the interface: in this narrow cell it can travel through its periodic image, by a closed row of displaced atoms or by leaving a part of itself behind, which is no lone defect's route. Such forms, and the hops whose proposed paths do so, were set aside. ", "r²SCAN": -1.28, "PBEsol": -1.55, "RPBE": -1.14}, {"member": "S in place of Co, with one Co vacancy", "note": "For S in place of Co, with one Co vacancy, at the interface: the final single point at its highest point along [-101] is magnetic, which lowers it by 0.10 eV in r²SCAN, and it wasn't relaxed in that state. For S in place of Co, with one Co vacancy, in the perfect crystal: its route in any direction passes a form with an atom on another element's site, and such routes weren't sought systematically.", "r²SCAN": -2.15, "PBEsol": -1.96, "RPBE": -1.91}, {"member": "S in place of Si, with one Si vacancy", "note": "At the interface a lone Si vacancy's lowest form has antisites in r²SCAN. Those weren't sought systematically beside the guest, so the pair may be only metastable, and its values don't compare with that vacancy's.", "r²SCAN": -1.17, "PBEsol": -1.15, "RPBE": -0.99}, {"member": "the Co vacancy", "r²SCAN": -1.28, "PBEsol": -1.17, "RPBE": -1.29}], "agreement": {"margin": 0.05, "all methods": {"on_each_member's_sign": {"agree": 4, "disagree": 0}, "on_each_pair's_order": {"agree": 4, "disagree": 1, "too_close_to_tell": 1}}, "PBEsol against r²SCAN": {"on_each_member's_sign": {"agree": 4, "disagree": 0}, "on_each_pair's_order": {"agree": 4, "disagree": 0, "too_close_to_tell": 2}, "mean_difference": 0.0125, "mean_absolute_difference_as_percent_of_the_mean_size": 10.0, "mean_absolute_difference_in_changes_between_members_as_percent_of_their_mean_size": 50.0}, "RPBE against r²SCAN": {"on_each_member's_sign": {"agree": 4, "disagree": 0}, "on_each_pair's_order": {"agree": 5, "disagree": 0, "too_close_to_tell": 1}, "mean_difference": 0.138, "mean_absolute_difference_as_percent_of_the_mean_size": 9.7, "mean_absolute_difference_in_changes_between_members_as_percent_of_their_mean_size": 26.9}}}, {"quantity": "migration barrier in the easiest direction less the perfect crystal's, in eV", "methods_and_checks": ["r²SCAN forms and saddles in the DFT code, from a learned potential's search, with the other methods as single points on those structures, scaled to their own lattices. They're at 0 K, with one defect in a small periodic cell. Each migration barrier counts from the lowest state in its own cell, so an interface that binds the mover can have a higher one than the crystal and still carry more. A migration barrier leaves out the cost of forming the defect. Antisites weren't sought beside a guest, while one of the host's own defects stands for any small group that was found with that atom less or more. Guests weren't tried inside the liner or cap. This sort missed its lab check, of activation energies along wires' interfaces. Differences between liners or caps were off by 0.39 eV, or 128% of their measured size. Real liners and caps are often amorphous, and ours are crystals. "], "members": [{"member": "the Si vacancy", "note": "At the interface its lowest form is Co on Si and an empty site of Co, which in r²SCAN is 0.11 eV under the lowest listed one with no antisite. For the Si vacancy, at the interface: in this narrow cell it can travel through its periodic image, by a closed row of displaced atoms or by leaving a part of itself behind, which is no lone defect's route. Such forms, and the hops whose proposed paths do so, were set aside. ", "r²SCAN": 0.11, "PBEsol": 0.35, "RPBE": 0.14}, {"member": "S in place of Co, with one Co vacancy", "note": "For S in place of Co, with one Co vacancy, at the interface: the final single point at its highest point along [-101] is magnetic, which lowers it by 0.10 eV in r²SCAN, and it wasn't relaxed in that state. For S in place of Co, with one Co vacancy, in the perfect crystal: its route in any direction passes a form with an atom on another element's site, and such routes weren't sought systematically.", "r²SCAN": 0.5, "PBEsol": 0.4, "RPBE": 0.55}, {"member": "S in place of Si, with one Si vacancy", "note": "At the interface a lone Si vacancy's lowest form has antisites in r²SCAN. Those weren't sought systematically beside the guest, so the pair may be only metastable, and its values don't compare with that vacancy's.", "r²SCAN": 0.55, "PBEsol": 0.61, "RPBE": 0.54}, {"member": "the Co vacancy", "r²SCAN": -1.04, "PBEsol": -0.98, "RPBE": -0.9}], "agreement": {"margin": 0.05, "all methods": {"on_each_member's_sign": {"agree": 4, "disagree": 0}, "on_each_pair's_order": {"agree": 4, "disagree": 0, "too_close_to_tell": 2}}, "PBEsol against r²SCAN": {"on_each_member's_sign": {"agree": 4, "disagree": 0}, "on_each_pair's_order": {"agree": 4, "disagree": 0, "too_close_to_tell": 2}, "mean_difference": 0.065, "mean_absolute_difference_as_percent_of_the_mean_size": 20.9, "mean_absolute_difference_in_changes_between_members_as_percent_of_their_mean_size": 19.8}, "RPBE against r²SCAN": {"on_each_member's_sign": {"agree": 4, "disagree": 0}, "on_each_pair's_order": {"agree": 5, "disagree": 0, "too_close_to_tell": 1}, "mean_difference": 0.0525, "mean_absolute_difference_as_percent_of_the_mean_size": 10.5, "mean_absolute_difference_in_changes_between_members_as_percent_of_their_mean_size": 9.1}}}, {"quantity": "activation energy of that mover's dilute flux in the easiest direction less the perfect crystal's, in eV (with the segregation energy counted)", "methods_and_checks": [{"for": ["the Si vacancy", "S in place of Co, with one Co vacancy"], "about": "r²SCAN forms and saddles in the DFT code, from a learned potential's search, with the other methods as single points on those structures, scaled to their own lattices. They're at 0 K, with one defect in a small periodic cell. Each migration barrier counts from the lowest state in its own cell, so an interface that binds the mover can have a higher one than the crystal and still carry more. A migration barrier leaves out the cost of forming the defect. Antisites weren't sought beside a guest, while one of the host's own defects stands for any small group that was found with that atom less or more. Guests weren't tried inside the liner or cap. This sort missed its lab check, of activation energies along wires' interfaces. Differences between liners or caps were off by 0.39 eV, or 128% of their measured size. Real liners and caps are often amorphous, and ours are crystals. The perfect crystal's energy, from which a segregation energy counts, is corrected to a cell of 324 sites, by r²SCAN's change there, in every method. "}, {"for": ["S in place of Si, with one Si vacancy", "the Co vacancy"], "about": "r²SCAN forms and saddles in the DFT code, from a learned potential's search, with the other methods as single points on those structures, scaled to their own lattices. They're at 0 K, with one defect in a small periodic cell. Each migration barrier counts from the lowest state in its own cell, so an interface that binds the mover can have a higher one than the crystal and still carry more. A migration barrier leaves out the cost of forming the defect. Antisites weren't sought beside a guest, while one of the host's own defects stands for any small group that was found with that atom less or more. Guests weren't tried inside the liner or cap. This sort missed its lab check, of activation energies along wires' interfaces. Differences between liners or caps were off by 0.39 eV, or 128% of their measured size. Real liners and caps are often amorphous, and ours are crystals. "}], "members": [{"member": "the Si vacancy", "note": "At the interface its lowest form is Co on Si and an empty site of Co, which in r²SCAN is 0.11 eV under the lowest listed one with no antisite. For the Si vacancy, at the interface: in this narrow cell it can travel through its periodic image, by a closed row of displaced atoms or by leaving a part of itself behind, which is no lone defect's route. Such forms, and the hops whose proposed paths do so, were set aside. ", "r²SCAN": -1.17, "PBEsol": -1.2, "RPBE": -1.0}, {"member": "S in place of Co, with one Co vacancy", "note": "For S in place of Co, with one Co vacancy, at the interface: the final single point at its highest point along [-101] is magnetic, which lowers it by 0.10 eV in r²SCAN, and it wasn't relaxed in that state. For S in place of Co, with one Co vacancy, in the perfect crystal: its route in any direction passes a form with an atom on another element's site, and such routes weren't sought systematically.", "r²SCAN": -1.65, "PBEsol": -1.55, "RPBE": -1.36}, {"member": "S in place of Si, with one Si vacancy", "note": "At the interface a lone Si vacancy's lowest form has antisites in r²SCAN. Those weren't sought systematically beside the guest, so the pair may be only metastable, and its values don't compare with that vacancy's.", "r²SCAN": -0.61, "PBEsol": -0.54, "RPBE": -0.45}, {"member": "the Co vacancy", "r²SCAN": -2.31, "PBEsol": -2.14, "RPBE": -2.2}], "agreement": {"margin": 0.05, "all methods": {"on_each_member's_sign": {"agree": 4, "disagree": 0}, "on_each_pair's_order": {"agree": 6, "disagree": 0}}, "PBEsol against r²SCAN": {"on_each_member's_sign": {"agree": 4, "disagree": 0}, "on_each_pair's_order": {"agree": 6, "disagree": 0}, "mean_difference": 0.0775, "mean_absolute_difference_as_percent_of_the_mean_size": 6.4, "mean_absolute_difference_in_changes_between_members_as_percent_of_their_mean_size": 11.3}, "RPBE against r²SCAN": {"on_each_member's_sign": {"agree": 4, "disagree": 0}, "on_each_pair's_order": {"agree": 6, "disagree": 0}, "mean_difference": 0.182, "mean_absolute_difference_as_percent_of_the_mean_size": 12.7, "mean_absolute_difference_in_changes_between_members_as_percent_of_their_mean_size": 9.9}}}]}